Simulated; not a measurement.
{"material": "P-6m2 MoP(10-10) on Ibam Ba₂ZnSb₂(010)", "family": "metals on semiconductors and insulators", "design": {"substrate": "Ba2ZnSb2", "film": "MoP", "fit": 1}, "method": "One abrupt interface between two stoichiometric slabs in vacuum, at 0 K, with the film strained to the substrate. Each crystal was relaxed beforehand in r²SCAN+rVV10 in VASP. The learned potential PET-MAD ranked its faces and endings, and with D3 chose the arrangement, and but for a ferromagnet set the film's thinning and inner displacements and each slab's far face, which DFT holds as they are. r²SCAN+rVV10 in our DFT code (PAW, 480 eV, dipole correction) relaxed up to 6 Å on each side of the interface, and the same atoms of each slab alone, for up to three pairs of endings. The values are those of the pair with the highest work of separation less what its two cuts cost in the potential. Band edges are those of the unstrained bulk crystals in HSE06, plus any spin–orbit shift from r²SCAN in VASP, lined up by the atoms' potentials in each slab's middle, and followed to the interface along any field there.", "check_against_measurements": {"summary": "The barriers were compared with published measurements on 249 pairs, whatever face was measured and with a pair's two barriers related by its measured gap, and were 0.45 eV off for electrons and 0.53 for holes (root mean square), with the largest misses on wide gaps. Their differences between two substrates under one metal beat predicting none, though for electrons only narrowly without the gaps of over 5 eV, but those between two metals on one substrate didn't: they were 0.44 eV off against 0.38, though 70% of those measured at 0.2 eV or more had the right sign. The works were compared with those of 62 pairs, mostly from liquid drops on ceramics or glass and then raised by 28% (the median by which the solid metals' calculated surface energies exceed their liquids' measured surface tensions), and were 0.76 J/m² too high on average, most of all on nitrides, SiC and diamond, and their differences were worse than predicting none (1.04 against 0.54 J/m²). The dipole is unchecked. Where two metals' barriers were calculated to differ by 0.65 eV or more, the measured difference was typically a third of that, so a ranking of metals is the calculation's, and may not hold in real contacts. The 25 electron barriers that were calculated at 0.6 eV or less, with 1.5 eV or more for holes, were 0.5 eV too low on average. About a fifth of the library was added after this comparison: most of its magnets, ordered alloys and semimetals, every crystal of over 24 atoms, and those with Pr, Nd or a noble gas. Eleven electron barriers with those metals, seven of them Cr's, were then 0.77 eV off, or 0.43 without Cr on BN, which was 2.2 eV too low. Three more were stopped unfinished.", "properties": {"electron barrier": {"bar": "missed, with an error in a change of substrate of 0.63 eV, against a bar of 0.40 and 1.31 for predicting no change", "least_change_taken_as_resolved": "0.65 eV"}, "hole barrier": {"bar": "missed, with an error in a change of substrate of 0.80 eV, against a bar of 0.40 and 1.71 for predicting no change", "least_change_taken_as_resolved": "0.8 eV"}}, "failed": {"a barrier's change between two metals on one substrate": "an error of 0.44 eV, against a bar of 0.40 and 0.38 for predicting no change", "work of separation": "an error in a change of 1.04 J/m², against a bar of 0.45 and 0.54 for predicting no change"}}, "known_limit": "Against measurements of liquid metals on crystals with a gap, this method's works of separation did worse than predicting no change. They are those of ideal, clean faces, and can be many times the measured ones, above all on diamond, SiC and nitrides. Our DFT code often warns that a k-mesh, which is shifted off Γ, lacks the crystal's symmetry. For 107 bulk crystals with that warning, the HSE06 gaps were within 0.1 eV of VASP's. Its effect on the slabs is untested.", "warnings": ["Nothing tests whether the two crystals would react, or whether this interface could be grown. Other faces, endings or oxygen contents can give very different values."], "substrate": {"formula": "Ba2ZnSb2", "space_group": "Ibam", "lattice_lengths_A": [7.205, 14.174, 6.968], "face": "(010)", "cells_in_the_ending": 1, "outer_planes_before_relaxing": "Ba₂, Sb₂ at 0.4 Å, Zn₂ at 1.9 Å", "hse06_gap_eV": 0.62, "spin_orbit_coupling_included": true, "bare_ionisation_energy_eV": 3.01, "bare_electron_affinity_eV": 2.39}, "film": {"formula": "MoP", "space_group": "P-6m2", "lattice_lengths_A": [3.229, 3.229, 3.18], "face": "(10-10)", "cells_in_the_ending": 1, "outer_planes_before_relaxing": "P, Mo at 0.9 Å, P at 2.8 Å", "bare_work_function_eV": 5.4}, "fit": "5 cells of MoP(10-10) on 1 of Ba₂ZnSb₂(010), with [1-21-6] along [001], in 50.2 Å² and 90 atoms; the film is strained by +0.2% and −2.4% in the plane and +0.8% along its normal", "values": {"electron_barrier_eV": 0.36, "hole_barrier_eV": 0.25, "work_of_separation_J_per_m2": 1.01, "shortest_distance_across_A": 2.85, "interface_dipole_eV": 2.64}, "standard_errors": {}, "definitions": {"electron_barrier_eV": "The substrate's conduction edge less the Fermi level.", "hole_barrier_eV": "The Fermi level less the substrate's valence edge.", "work_of_separation_J_per_m2": "The energy to part the interface into two relaxed slabs, with the film still strained.", "shortest_distance_across_A": "The shortest distance between an atom of the substrate and one of the film.", "interface_dipole_eV": "How far joining raises the film's levels against the substrate's, from where a common vacuum level puts them."}, "search": ["the learned potential PET-MAD, with D3's dispersion, relaxed 32 placings, and has a work of separation of 1.37 J/m² for this one", "Ba₂ZnSb₂ ends, before relaxing and in one cell of its face, in Ba₂, Sb₂ at 0.4 Å, Zn₂ at 1.9 Å", "MoP ends, before relaxing and in one cell of its face, in P, Mo at 0.9 Å, P at 2.8 Å"], "other_endings": [], "bonding": "shortest distance across 2.85 Å (P–Sb, the film's atom first); contacts within 1.17 times their covalent radii and 0.7 Å of both atoms' shortest: P–Sb 2.0 per nm² at 2.85 Å, P–Ba 10.0 per nm² at 3.00–3.50 Å", "structure": {"cell_A": [[6.968, 0.0, 0.0], [0.0, 7.205, 0.0], [0.0, 0.0, 53.76]], "symbols": "Ba Ba Sb Sb Zn Zn Sb Sb Ba Ba Ba Ba Sb Sb Zn Zn Sb Sb Ba Ba Ba Ba Sb Sb Zn Zn Sb Sb Ba Ba Ba Ba Sb Sb Zn Zn Sb Sb Ba Ba Mo P Mo P Mo P Mo P Mo P Mo P Mo P Mo P Mo P Mo P Mo P Mo P Mo P Mo P Mo P Mo P Mo P Mo P Mo P Mo P Mo P Mo P Mo P Mo P Mo P", "substrate_atoms": 40, "positions_from_the_learned_potential_A": [[0.0, 5.69, 7.02], [3.49, 1.53, 7.02], [3.49, 5.1, 7.37], [0.0, 2.13, 7.37], [1.75, 3.61, 8.94], [5.23, 3.61, 8.94], [3.49, 2.13, 10.46], [0.01, 5.09, 10.46], [0.01, 1.45, 10.87], [3.49, 5.76, 10.87], [3.48, 2.14, 14.04], [0.0, 5.07, 14.04], [0.0, 1.48, 14.41], [3.48, 5.73, 14.41], [5.23, 0.0, 15.98], [1.74, 0.0, 15.98], [0.0, 5.73, 17.54], [3.48, 1.48, 17.54], [3.48, 5.07, 17.92], [6.97, 2.14, 17.92], [0.0, 5.74, 21.12], [3.48, 1.46, 21.12], [3.48, 5.08, 21.5], [0.0, 2.12, 21.5], [1.74, 3.6, 23.06], [5.23, 3.6, 23.06], [3.48, 2.12, 24.63], [0.0, 5.08, 24.63], [6.97, 1.46, 25.0], [3.48, 5.74, 25.0], [3.44, 2.11, 28.16], [6.93, 5.07, 28.16], [6.93, 1.49, 28.57], [3.43, 5.72, 28.55], [5.19, 7.16, 30.14], [1.67, 7.16, 30.17], [6.92, 5.78, 31.7], [3.43, 1.35, 31.68], [3.5, 4.86, 31.98], [6.79, 2.17, 32.06], [3.19, 3.28, 46.74], [1.1, 2.56, 46.0], [2.5, 1.84, 44.1], [0.41, 1.12, 43.15], [3.2, 3.29, 41.28], [1.11, 2.56, 40.34], [2.5, 1.84, 38.48], [0.4, 1.12, 37.53], [1.79, 0.4, 35.72], [1.16, 2.58, 34.71], [4.59, 6.16, 46.74], [2.5, 5.44, 46.0], [3.89, 4.72, 44.1], [1.8, 4.01, 43.15], [4.59, 6.17, 41.28], [2.5, 5.45, 40.34], [3.89, 4.72, 38.48], [1.8, 4.0, 37.54], [3.22, 3.29, 35.74], [2.46, 5.46, 34.72], [5.98, 1.84, 46.74], [3.89, 1.12, 46.0], [5.28, 0.4, 44.1], [3.19, 6.89, 43.15], [5.98, 1.84, 41.28], [3.89, 1.12, 40.34], [5.28, 0.4, 38.47], [3.2, 6.88, 37.52], [4.6, 6.16, 35.7], [3.88, 1.12, 34.63], [0.41, 4.72, 46.74], [5.28, 4.0, 46.0], [6.68, 3.28, 44.1], [4.59, 2.56, 43.15], [0.41, 4.73, 41.28], [5.29, 4.01, 40.34], [6.68, 3.28, 38.48], [4.6, 2.55, 37.53], [5.98, 1.82, 35.7], [5.29, 3.98, 34.6], [1.8, 0.4, 46.74], [6.68, 6.89, 46.0], [1.1, 6.17, 44.1], [5.98, 5.45, 43.15], [1.8, 0.4, 41.28], [6.68, 6.89, 40.34], [1.1, 6.16, 38.47], [5.97, 5.45, 37.53], [0.4, 4.71, 35.74], [6.68, 6.86, 34.6]], "relaxed_positions_A": [[0.0, 5.69, 7.02], [3.49, 1.53, 7.02], [3.49, 5.1, 7.37], [0.0, 2.13, 7.37], [1.75, 3.61, 8.94], [5.23, 3.61, 8.94], [3.49, 2.13, 10.46], [0.01, 5.09, 10.46], [0.01, 1.45, 10.87], [3.49, 5.76, 10.87], [3.48, 2.14, 14.04], [0.0, 5.07, 14.04], [0.0, 1.48, 14.41], [3.48, 5.73, 14.41], [5.23, 0.0, 15.98], [1.74, 0.0, 15.98], [0.0, 5.73, 17.54], [3.48, 1.48, 17.54], [3.48, 5.07, 17.92], [6.97, 2.14, 17.92], [0.0, 5.74, 21.12], [3.48, 1.46, 21.12], [3.48, 5.08, 21.5], [0.0, 2.12, 21.5], [1.74, 3.6, 23.06], [5.23, 3.6, 23.06], [3.48, 2.12, 24.63], [0.0, 5.08, 24.63], [6.97, 1.46, 25.0], [3.48, 5.74, 25.0], [3.47, 2.07, 28.2], [6.94, 5.06, 28.18], [6.95, 1.48, 28.59], [3.45, 5.7, 28.54], [5.21, 7.13, 30.15], [1.69, 7.13, 30.17], [6.96, 5.71, 31.68], [3.45, 1.34, 31.77], [3.52, 4.88, 31.98], [6.81, 2.12, 32.07], [3.19, 3.3, 46.77], [1.1, 2.58, 46.04], [2.49, 1.86, 44.13], [0.4, 1.14, 43.19], [3.19, 3.3, 41.32], [1.1, 2.58, 40.37], [2.5, 1.86, 38.51], [0.4, 1.14, 37.56], [1.78, 0.43, 35.73], [1.14, 2.6, 34.73], [4.58, 6.18, 46.77], [2.49, 5.46, 46.04], [3.89, 4.74, 44.13], [1.8, 4.02, 43.19], [4.59, 6.18, 41.32], [2.5, 5.46, 40.37], [3.89, 4.74, 38.5], [1.8, 4.02, 37.57], [3.21, 3.31, 35.74], [2.48, 5.47, 34.74], [5.98, 1.86, 46.77], [3.89, 1.14, 46.04], [5.28, 0.42, 44.13], [3.19, 6.9, 43.19], [5.98, 1.86, 41.32], [3.89, 1.14, 40.37], [5.28, 0.42, 38.5], [3.2, 6.91, 37.55], [4.6, 6.19, 35.7], [3.87, 1.14, 34.59], [0.4, 4.74, 46.77], [5.28, 4.02, 46.04], [6.68, 3.3, 44.13], [4.58, 2.58, 43.19], [0.41, 4.74, 41.32], [5.28, 4.02, 40.37], [6.67, 3.3, 38.5], [4.59, 2.58, 37.55], [5.97, 1.84, 35.72], [5.28, 3.99, 34.59], [1.8, 0.42, 46.77], [6.68, 6.9, 46.04], [1.1, 6.18, 44.13], [5.98, 5.46, 43.19], [1.8, 0.42, 41.32], [6.68, 6.9, 40.37], [1.1, 6.19, 38.5], [5.98, 5.47, 37.55], [0.4, 4.73, 35.73], [6.68, 6.92, 34.59]], "largest_force_eV_per_A": 0.044}, "run_times": ["structure search with the learned potential PET-MAD and D3 (90 atoms): 85 s on 16 vCPUs (Intel Xeon).", "r²SCAN+rVV10 potentials and edges of a bulk crystal in our DFT code (10 atoms): 10 s on 16 vCPUs (AMD EPYC).", "HSE06 band edges of a bulk crystal in our DFT code (10 atoms): 20 s on 16 vCPUs (AMD EPYC).", "r²SCAN+rVV10 relaxation of a slab in our DFT code, 3 runs (40 to 90 atoms): 32 to 99 s each on 16 vCPUs (AMD EPYC, Intel Xeon).", "r²SCAN+rVV10 single point of a slab in our DFT code, 3 runs (40 to 90 atoms): 21 to 337 s each on 16 vCPUs (AMD EPYC)."]}